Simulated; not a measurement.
{"formula": "Ag2Mo2O5(SeO3)2", "space_group": "C2/c", "property": "orbital make-up of the electronic states", "method": {"name": "r²SCAN, with Löwdin's projections of the states", "program": "our DFT code", "known_error": "In our tests on 61 crystals, our DFT code and VASP agreed within 0.05 eV on a centre and 1 point on a share nine times in ten, but another choice of orbitals often changes a share by 10 to 60% of itself, and typically moves a centre by 0.1 eV, or by 0.3 for an early metal's d and 0.7 for a metal's p."}, "notes": ["Our DFT code projects the states on free atoms' orbitals, made orthogonal by Löwdin's method, and our own script averages over energy, so counts and shares are approximate.", "A shell's centre is the mean energy of the middle 80% of its filled states, over all its element's atoms, and its marks are the means around their 10% and 90% points. Its count includes its share of the bonds, so a formally empty shell has one too.", "What a shell has below the lowest energy that is counted, as in the 2s bands of N, O and F, is left out, so its count can be short.", "Energies are from the valence-band top, and states are counted down to −12 eV. A shell may have gaps between its marks, so its centre is a mean and needn't be a level. Weight in a distant band can pull a mark far out, and the centre too.", "The shares of the highest filled and the lowest empty state are means over any states that are degenerate with them. Those within 0.3 eV can differ, since a flatter band nearby can outweigh that state.", "The rest of the states lies in shells that aren't named, such as most elements' outer s, or in no orbital, as between the atoms. Most metals' empty p shells aren't projected on, so their neighbours' counts and shares take in part of that weight.", "These states are calculated without spin–orbit coupling, which would split Se 4p.", "The remaining notes are on the crystal's structure and ground state.", "r²SCAN puts Cu's and Ag's filled d levels too high, so such a compound's gap is typically 0.8 to 1.5 eV too narrow, and can close."], "values": {"filled_shells": {"Ag 4d": {"electrons_per_atom": 9.9, "centre_eV": -1.14, "lower_mark_eV": -2.9, "upper_mark_eV": -0.2}, "Mo 4d": {"electrons_per_atom": 3.4, "centre_eV": -4.98, "lower_mark_eV": -6.8, "upper_mark_eV": -2.7}, "Se 4p": {"electrons_per_atom": 2.1, "centre_eV": -5.49, "lower_mark_eV": -7.1, "upper_mark_eV": -1.8}, "O 2p": {"electrons_per_atom": 4.8, "centre_eV": -3.52, "lower_mark_eV": -6.5, "upper_mark_eV": -1.3}}, "shares_within_0.3_eV_of_the_valence_band_top_percent": {"Ag 4d": 65, "O 2p": 27, "Mo 4d": 3, "Se 4p": 1, "the rest": 4}, "shares_within_0.3_eV_of_the_conduction_band_bottom_percent": {"Mo 4d": 60, "O 2p": 30, "Se 4p": 2, "Ag 4d": 1, "the rest": 7}, "shares_of_the_highest_filled_state_percent": {"Ag 4d": 66, "O 2p": 28, "Mo 4d": 2, "Se 4p": 1, "the rest": 3}, "shares_of_the_lowest_empty_state_percent": {"Mo 4d": 60, "O 2p": 29, "Se 4p": 4, "Ag 4d": 1, "the rest": 6}}, "structure": {"cell": {"a": 16.658, "b": 6.52, "c": 9.452, "beta": 115.01}, "sites": [["Ag", "4c", 0.25, 0.25, 0], ["Ag", "4e", 0, 0.7192, 0.25], ["Mo", "8f", 0.102, 0.2173, 0.2252], ["Se", "8f", 0.167, 0.2543, 0.6102], ["O", "4e", 0, 0.1255, 0.25], ["O", "8f", 0.0575, 0.2638, 0.0289], ["O", "8f", 0.1095, 0.4586, 0.3066], ["O", "8f", 0.1224, 0.1036, 0.7059], ["O", "8f", 0.1776, 0.0984, 0.4758], ["O", "8f", 0.227, 0.2384, 0.2369]], "relaxed_in": "r²SCAN", "starting_structure": "a guess, made by putting other elements into another crystal's structure, and relaxing or resizing it with learned potentials"}, "ground_state": {"method": "r²SCAN", "program": "our DFT code", "energy_above_hull_meV_per_atom": 0, "magnetic_order": "none"}, "run_times": {"this_property": ["Our DFT code, r²SCAN single point with density of states (34 atoms, 75 k-points, 700-point k-mesh for the density of states): 2.8 min on 16 vCPUs (Intel Xeon)."]}}